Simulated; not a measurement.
{"formula": "Fr2ZnGe", "space_group": "Cmcm", "property": "band gap", "method": {"name": "HSE06, without phonons or spin–orbit coupling, but for the values that name the coupling", "program": "dft", "known_error": "In our tests on 27 semiconductors to which it gave under 1 eV, HSE06 missed the measured gap by 0.2 eV on average."}, "notes": ["The change that spin–orbit coupling makes to the gap is from HSE06 made self-consistent with it.", "The remaining notes are on the crystal's structure and ground state.", "Nearly all the compounds of Fr from which the hull is built are copies of like elements' compounds, so a missing competing phase is likelier than usual."], "values": {"band_gap_eV": 0.36, "gap_type": "direct", "valence_top_at": "Γ", "conduction_bottom_at": "Γ", "least_direct_gap_eV": 0.36, "band_gap_with_spin_orbit_eV": 0.37, "least_direct_gap_with_spin_orbit_eV": 0.37}, "structure": {"cell": {"a": 11.947, "b": 7.991, "c": 6.844}, "sites": [["Fr", "8g", 0.1666, 0.3455, 0.25], ["Zn", "4a", 0, 0, 0], ["Ge", "4c", 0, 0.7888, 0.25]], "relaxed_in": "r²SCAN", "starting_structure": "a guess, made by putting other elements into another crystal's structure, with its cell estimated from like compounds, by learned potentials and a fit to DFT's volumes"}, "ground_state": {"method": "r²SCAN", "program": "dft", "energy_above_hull_meV_per_atom": 0, "band_gap_eV": 0.34, "band_gap_with_spin_orbit_eV": 0.37, "magnetic_order": "none"}, "notes_on_the_results": {"notes": ["The coupling changes the ground state's gap by at most a third, and on average narrows its direct gaps by under a third of the least one, so the bands are taken not to be inverted by it."]}, "run_times": {"this_property": ["HSE06 single point with band energies, 2 runs (8 atoms, bands at 5 k-points): 22 s (60 k-points) and 28 s (36 k-points) on 32 vCPUs.", "HSE06 single point with band energies (8 atoms, 3×3×3 k-mesh, bands at 5 k-points): 10 s on 16 vCPUs (AMD EPYC).", "HSE06+SOC single point (8 atoms, 36 k-points): 48 min on 32 vCPUs (AMD EPYC).", "Together these used 26 vCPU-hours."]}}